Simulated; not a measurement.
{"material": "Fm-3m Cu(111) on P-3m1 Nd₂O₂Se(0001)", "family": "metals on semiconductors and insulators", "design": {"substrate": "Nd2O2Se", "film": "Cu", "fit": 1}, "method": "One abrupt interface between two stoichiometric slabs in vacuum, at 0 K, with the film strained to the substrate. Indices are on the axes of each space group's standard setting. Each crystal was relaxed beforehand in r²SCAN+rVV10 in VASP. The learned potential PET-MAD ranked its faces and endings, and with D3 chose the arrangement, and but for magnetic metals and some other magnets set the film's thinning and inner displacements and each slab's far face, which DFT holds as they are. r²SCAN+rVV10 in our DFT code (PAW, 480 eV, dipole correction) relaxed up to 6 Å on each side of the interface, and the same atoms of each slab alone, for up to three pairs of endings. The values are those of the pair with the highest work of separation less the cost of its two cuts, which is the potential's less what the bare slabs gain in DFT. Band edges are those of the unstrained bulk crystals in HSE06, plus any spin–orbit shift from r²SCAN in VASP, lined up by the atoms' potentials in each slab's middle, and followed to the interface along any field there.", "check_against_measurements": {"summary": "The barriers were compared with published measurements on 249 pairs, whatever face was measured and with a pair's two barriers related by its measured gap, and were 0.45 eV off for electrons and 0.53 for holes (root mean square), with the largest misses on wide gaps. Their differences between two substrates under one metal beat predicting none, though for electrons only narrowly without the gaps of over 5 eV, but those between two metals on one substrate didn't: they were 0.44 eV off against 0.38, though 70% of those measured at 0.2 eV or more had the right sign. The works were compared with those of 62 pairs, mostly from liquid drops on ceramics or glass and then raised by 28% (the median by which the solid metals' calculated surface energies exceed their liquids' measured surface tensions), and were 0.76 J/m² too high on average, most of all on nitrides, SiC and diamond, and their differences were worse than predicting none (1.04 against 0.54 J/m²). The dipole is unchecked. Where two metals' barriers were calculated to differ by 0.65 eV or more, the measured difference was typically a third of that, so a ranking of metals is the calculation's, and may not hold in real contacts. The 25 electron barriers that were calculated at 0.6 eV or less, with 1.5 eV or more for holes, were 0.5 eV too low on average. About a fifth of the library was added after this comparison: most of its magnets, ordered alloys and semimetals, every crystal of over 24 atoms, and those with Pr, Nd or a noble gas. Eleven electron barriers with those metals, seven of them Cr's, were then 0.77 eV off, or 0.43 without Cr on BN, which was 2.2 eV too low. Three more were stopped unfinished.", "properties": {"electron barrier": {"bar": "missed, with an error in a change of substrate of 0.63 eV, against a bar of 0.40 and 1.31 for predicting no change", "least_change_taken_as_resolved": "0.65 eV"}, "hole barrier": {"bar": "missed, with an error in a change of substrate of 0.80 eV, against a bar of 0.40 and 1.71 for predicting no change", "least_change_taken_as_resolved": "0.8 eV"}}, "failed": {"a barrier's change between two metals on one substrate": "an error of 0.44 eV, against a bar of 0.40 and 0.38 for predicting no change", "work of separation": "an error in a change of 1.04 J/m², against a bar of 0.45 and 0.54 for predicting no change"}}, "warnings": ["The 4f electrons of Nd are held in the core, as for a trivalent atom, by pslibrary's PAW files with an added f projector that was set by agreement with VASP.", "In real Nd₂O₂Se, 4f levels can lie inside this gap, which may then be narrower, and neither code has them.", "Nothing tests how far the two crystals would react in time, or whether this interface could be grown. Other faces, endings or oxygen contents can give very different values."], "caution": "Some of these results are doubtful; see the notes after them.", "substrate": {"formula": "Nd2O2Se", "space_group": "P-3m1", "lattice_lengths_A": [3.991, 3.991, 7.023], "face": "(0001)", "cells_in_the_ending": 1, "outer_planes_before_relaxing": "O, Nd at 0.6 Å, Se at 2.6 Å", "on_the_relaxed_bare_face": "each element's outermost atom lies at a depth of 0.0 Å for O, 0.6 Å for Nd and 2.6 Å for Se", "hse06_gap_eV": 2.98, "r2scan_rvv10_gap_without_spin_orbit_coupling_eV": 2.46, "spin_orbit_coupling_included": true, "bare_ionisation_energy_eV": 4.84, "bare_electron_affinity_eV": 1.86}, "film": {"formula": "Cu", "space_group": "Fm-3m", "lattice_lengths_A": [3.569, 3.569, 3.569], "face": "(111)", "cells_in_the_ending": 1, "outer_planes_before_relaxing": "Cu, Cu at 2.1 Å", "note": "The lattice lengths are the unstrained crystal's, and the bare levels the strained film's.", "bare_work_function_eV": 4.75}, "fit": "7 cells of Cu(111) on 3 of Nd₂O₂Se(0001), with [12-3] along [1-100], in 41.4 Å² and 87 atoms; the film is strained by +3.5% and +3.5% in the plane and −2.3% along its normal", "values": {"electron_barrier_eV": 1.39, "hole_barrier_eV": 1.59, "work_of_separation_J_per_m2": 1.12, "shortest_distance_across_A": 2.13, "interface_dipole_eV": 1.49}, "standard_errors": {}, "definitions": {"electron_barrier_eV": "The substrate's conduction edge less the Fermi level.", "hole_barrier_eV": "The Fermi level less the substrate's valence edge.", "work_of_separation_J_per_m2": "The energy to part the interface into two relaxed slabs, with the film still strained.", "shortest_distance_across_A": "The shortest distance between an atom of the substrate and one of the film.", "interface_dipole_eV": "How far joining raises the film's levels against the substrate's, from where a common vacuum level puts them."}, "search": ["the learned potential PET-MAD, with D3's dispersion, relaxed 32 placings, and has a work of separation of 1.17 J/m² for this one", "Nd₂O₂Se ends, before relaxing and in one cell of its face, in O, Nd at 0.6 Å, Se at 2.6 Å", "the potential has no spin, and was given La in place of Nd"], "other_endings": [], "bonding": "shortest distance across 2.13 Å (Cu–O, the film's atom first); contacts within 1.17 times their covalent radii and 0.7 Å of both atoms' shortest: Cu–O 7.3 per nm² at 2.13–2.15 Å, Cu–Nd 14.5 per nm² at 3.04–3.69 Å", "structure": {"cell_A": [[0.0, 6.912, 0.0], [-5.986, -3.456, 0.0], [0.0, 0.0, 44.8]], "symbols": "O Nd Se Nd O O Nd Se Nd O O Nd Se Nd O O Nd Se Nd O O Nd Se Nd O O Nd Se Nd O O Nd Se Nd O O Nd Se Nd O O Nd Se Nd O Cu Cu Cu Cu Cu Cu Cu Cu Cu Cu Cu Cu Cu Cu Cu Cu Cu Cu Cu Cu Cu Cu Cu Cu Cu Cu Cu Cu Cu Cu Cu Cu Cu Cu Cu Cu Cu Cu Cu Cu Cu Cu", "substrate_atoms": 45, "positions_from_the_learned_potential_A": [[-3.99, 2.3, 6.55], [-2.0, 1.15, 7.12], [-3.99, 0.0, 9.23], [-3.99, 2.3, 11.33], [-2.0, 1.15, 11.94], [-3.99, 2.3, 13.7], [-2.0, 1.15, 14.31], [-3.99, 0.0, 16.33], [-3.99, 2.3, 18.36], [-2.0, 1.15, 18.96], [-3.99, 2.3, 20.73], [-1.99, 1.15, 21.38], [-3.99, 0.01, 23.47], [-3.97, 2.28, 25.56], [-1.89, 1.13, 26.14], [-0.0, 2.3, 6.55], [-3.99, -2.3, 7.12], [-0.0, 0.0, 9.23], [0.0, 2.3, 11.33], [-3.99, -2.3, 11.94], [0.0, 2.3, 13.7], [-3.99, -2.3, 14.31], [0.0, 0.0, 16.33], [0.0, 2.3, 18.36], [-3.99, -2.3, 18.96], [0.0, 2.3, 20.73], [-3.99, -2.3, 21.38], [-5.99, 3.46, 23.47], [-5.98, -1.13, 25.54], [-4.06, 4.53, 26.14], [-2.0, 5.76, 6.55], [-0.0, 4.61, 7.12], [-2.0, 3.46, 9.23], [-2.0, 5.76, 11.33], [-5.99, 1.15, 11.94], [-2.0, 5.76, 13.7], [-5.99, 1.15, 14.31], [-2.0, 3.46, 16.33], [-2.0, 5.76, 18.36], [-5.99, 1.15, 18.96], [-2.0, 5.76, 20.73], [-0.0, 4.61, 21.39], [-2.0, 3.46, 23.47], [-2.02, -1.15, 25.55], [-0.03, 4.71, 26.15], [-2.29, 2.04, 38.25], [-0.86, 2.53, 36.28], [-2.0, 3.53, 34.29], [-2.3, 2.06, 32.31], [-0.89, 2.48, 30.31], [-2.01, 3.52, 28.39], [-4.0, 0.07, 38.25], [-2.57, 0.56, 36.28], [-3.71, 1.55, 34.29], [-3.99, 0.06, 32.3], [-2.53, 0.57, 30.36], [-3.72, 1.56, 28.49], [-1.43, -0.43, 38.25], [-0.01, 0.06, 36.28], [-1.14, 1.06, 34.29], [-1.39, -0.42, 32.29], [-5.98, -3.38, 30.11], [-1.25, 1.05, 28.15], [-5.71, -1.91, 38.25], [-4.28, -1.42, 36.28], [-5.42, -0.42, 34.29], [-5.72, -1.93, 32.29], [-4.29, -1.45, 30.35], [-5.41, -0.43, 28.45], [-3.14, 4.51, 38.25], [-1.72, 5.0, 36.28], [-2.85, -0.92, 34.29], [-3.12, 4.53, 32.3], [-1.65, 5.01, 30.31], [-2.85, -0.91, 28.46], [-0.58, 4.02, 38.25], [-5.14, 1.05, 36.28], [-0.29, 5.5, 34.29], [-0.58, 4.0, 32.31], [-5.16, 1.07, 30.36], [-0.24, 5.41, 28.16], [-4.85, 2.53, 38.25], [-3.43, 3.03, 36.28], [-4.56, 4.02, 34.29], [-4.86, 2.56, 32.29], [-3.45, 3.09, 30.32], [-4.52, 4.1, 28.14]], "relaxed_positions_A": [[-3.99, 2.3, 6.55], [-2.0, 1.15, 7.12], [-3.99, 0.0, 9.23], [-3.99, 2.3, 11.33], [-2.0, 1.15, 11.94], [-3.99, 2.3, 13.7], [-2.0, 1.15, 14.31], [-3.99, 0.0, 16.33], [-3.99, 2.3, 18.36], [-2.0, 1.15, 18.96], [-3.99, 2.3, 20.73], [-1.99, 1.15, 21.34], [-3.99, 0.01, 23.38], [-3.98, 2.29, 25.43], [-1.91, 1.15, 25.98], [-0.0, 2.3, 6.55], [-3.99, -2.3, 7.12], [-0.0, 0.0, 9.23], [0.0, 2.3, 11.33], [-3.99, -2.3, 11.94], [0.0, 2.3, 13.7], [-3.99, -2.3, 14.31], [0.0, 0.0, 16.33], [0.0, 2.3, 18.36], [-3.99, -2.3, 18.96], [0.0, 2.3, 20.73], [-3.99, -2.31, 21.34], [-5.99, 3.46, 23.37], [-5.97, -1.12, 25.42], [-4.04, 4.55, 25.98], [-2.0, 5.76, 6.55], [-0.0, 4.61, 7.12], [-2.0, 3.46, 9.23], [-2.0, 5.76, 11.33], [-5.99, 1.15, 11.94], [-2.0, 5.76, 13.7], [-5.99, 1.15, 14.31], [-2.0, 3.46, 16.33], [-2.0, 5.76, 18.36], [-5.99, 1.15, 18.96], [-2.0, 5.76, 20.73], [-0.0, 4.61, 21.34], [-2.0, 3.46, 23.38], [-2.02, -1.14, 25.42], [-0.03, 4.69, 25.98], [-2.29, 2.04, 38.17], [-0.86, 2.53, 36.19], [-2.0, 3.52, 34.2], [-2.31, 2.05, 32.21], [-0.89, 2.46, 30.2], [-2.0, 3.51, 28.28], [-4.0, 0.06, 38.17], [-2.57, 0.56, 36.19], [-3.71, 1.55, 34.2], [-4.0, 0.06, 32.21], [-2.54, 0.56, 30.25], [-3.73, 1.54, 28.36], [-1.43, -0.43, 38.17], [-0.01, 0.06, 36.19], [-1.14, 1.06, 34.2], [-1.4, -0.43, 32.19], [-5.99, -3.4, 29.99], [-1.26, 1.05, 28.0], [-5.71, -1.91, 38.17], [-4.28, -1.42, 36.19], [-5.42, -0.43, 34.2], [-5.72, -1.94, 32.19], [-4.28, -1.45, 30.25], [-5.41, -0.47, 28.35], [-3.14, 4.51, 38.17], [-1.72, 5.0, 36.19], [-2.85, -0.92, 34.2], [-3.12, 4.52, 32.21], [-1.64, 5.0, 30.2], [-2.83, -0.92, 28.35], [-0.58, 4.01, 38.17], [-5.14, 1.05, 36.19], [-0.29, 5.5, 34.2], [-0.58, 3.99, 32.21], [-5.16, 1.05, 30.25], [-0.24, 5.37, 28.01], [-4.85, 2.53, 38.17], [-3.43, 3.03, 36.19], [-4.56, 4.02, 34.2], [-4.87, 2.56, 32.19], [-3.46, 3.08, 30.2], [-4.49, 4.08, 28.0]], "largest_force_eV_per_A": 0.056}, "notes_on_the_results": {"known_limit": "Against measurements of liquid metals on crystals with a gap, this method's works of separation did worse than predicting no change. They are those of ideal, clean faces, and can be many times the measured ones, above all on diamond, SiC and nitrides. "}, "run_times": ["structure search with the learned potential PET-MAD and D3 (87 atoms): 104 s on 16 vCPUs (AMD EPYC).", "r²SCAN+rVV10 potentials and edges of a bulk crystal in our DFT code (5 atoms): 5 s on 16 vCPUs (AMD EPYC).", "HSE06 band edges of a bulk crystal in our DFT code (5 atoms): 28 s on 16 vCPUs (AMD EPYC).", "r²SCAN+rVV10 relaxation of a slab in our DFT code, 3 runs (42 to 87 atoms): 51 to 592 s each on 16 vCPUs (AMD EPYC).", "r²SCAN+rVV10 single point of a slab in our DFT code, 3 runs (42 to 87 atoms): 44 to 287 s each on 16 vCPUs (AMD EPYC)."]}